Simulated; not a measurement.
{"step": "SiH2CH3* → CH3* + SiH2*", "face": "Ru(0001)", "method": "r²SCAN+rVV10 single points in two plane-wave PAW programs, our DFT code and VASP 6.6.1 (at 600 eV, mostly on its GW or hard potentials, with real-space projectors and from a rough start in RPBE), on a saddle and the minima on its two sides, as rev-vdW-DF2 made them from a learned potential's path. They share the slab of 64 atoms, the k-mesh and the smearing. Both values are without spin, so that they can be compared. rev-vdW-DF2 found no moment at the saddle, though r²SCAN may have a lower, magnetic state. The minima needn't be the lowest states of the reactants and products, and a star marks what is adsorbed. This tests the programs, and says nothing of the functional's own error.", "bonded": {"before": "Si to 3 Ru; H to 1 Ru", "top": "C to 1 Ru; Si to 3 Ru; H to 1 Ru", "after": "C to 2 Ru; H to 1 Ru (×2); Si to 3 Ru"}, "top_above_the_minimum_before_it_eV": {"our DFT code": 0.245, "VASP": 0.253, "difference": "0.008 eV, 3.2% of their mean size"}, "top_above_the_minimum_after_it_eV": {"our DFT code": 0.42, "VASP": 0.425, "difference": "0.005 eV, 1.2% of their mean size"}, "run_times": ["r²SCAN+rVV10 single point on a slab in our DFT code, with a search for lower electronic states, 3 runs (71 atoms): 137 to 192 s each on 16 vCPUs (AMD EPYC)."]}